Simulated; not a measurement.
{"material": "Pm-3m SrTiO₃(110) on Pnma YScO₃(100)", "family": "junctions of semiconductors and insulators", "design": {"substrate": "YScO3", "film": "SrTiO3", "fit": 1}, "method": "One abrupt interface between two stoichiometric slabs in vacuum, at 0 K, with the film strained to the substrate. Indices are on the axes of each space group's standard setting. Each crystal was relaxed beforehand in r²SCAN+rVV10 in VASP. The learned potential PET-MAD ranked its faces and endings, and with D3 chose the arrangement, and but for magnetic metals and some other magnets set the film's thinning and inner displacements and each slab's far face, which DFT holds as they are. r²SCAN+rVV10 in our DFT code (PAW, 480 eV, dipole correction) relaxed up to 6 Å on each side of the interface, and the same atoms of each slab alone, for up to three pairs of endings. The values are those of the pair with the highest work of separation less the cost of its two cuts, which is the potential's less what the bare slabs gain in DFT. Band edges are those of the unstrained bulk crystals in HSE06, plus any spin–orbit shift from r²SCAN in VASP, lined up by the atoms' potentials in each slab's middle, and followed to the interface along any field there.", "check_against_measurements": {"summary": "The valence offsets were compared with published measurements on 103 pairs, whatever face was measured, and the conduction offsets on 40, many of them derived from measured gaps. They were 0.91 and 0.93 eV off (root mean square). Half of the valence offsets were within 0.38 eV, but 19 missed by over 1 eV, and the worst by 3.9 eV. Sorted afterwards, those with a face that is said to be made neutral by a partly filled plane, or with a warning of a field, did no better than predicting no change, and those with a gap of over 6 eV were about 1.2 eV off. The work and the dipole are unchecked. About a fifth of the library was added after this comparison: most of its magnets, ordered alloys and semimetals, every crystal of over 24 atoms, and those with Pr, Nd or a noble gas.", "properties": {"valence offset": {"bar": "missed, with a mean error in a change of 0.92 eV, against a bar of 0.35 and 1.76 for predicting no change", "least_change_taken_as_resolved": "0.95 eV"}, "conduction offset": {"bar": "missed, with a mean error in a change of 0.70 eV, against a bar of 0.35 and 1.42 for predicting no change", "least_change_taken_as_resolved": "0.95 eV"}}}, "warnings": ["Nothing tests how far the two crystals would react in time, or whether this interface could be grown. Other faces, endings or oxygen contents can give very different values."], "caution": "Some of these results are doubtful; see the notes after them.", "substrate": {"formula": "YScO3", "space_group": "Pnma", "lattice_lengths_A": [5.715, 7.888, 5.417], "face": "(100)", "cells_in_the_ending": 1, "outer_planes_before_relaxing": "O₂, YO at 0.8 Å, Sc₂ at 1.1 Å, YO at 1.4 Å", "on_the_relaxed_bare_face": "each element's outermost atom lies at a depth of 0.0 Å for O, 0.7 Å for Y and 0.9 Å for Sc", "hse06_gap_eV": 6.3, "r2scan_rvv10_gap_without_spin_orbit_coupling_eV": 5.03, "spin_orbit_coupling_included": true, "bare_ionisation_energy_eV": 7.09, "bare_electron_affinity_eV": 0.79}, "film": {"formula": "SrTiO3", "space_group": "Pm-3m", "lattice_lengths_A": [3.902, 3.902, 3.902], "face": "(110)", "cells_in_the_ending": 1, "outer_planes_before_relaxing": "O, SrTiO at 1.4 Å, O₂ at 2.8 Å (the cut goes through a plane of O₂, and leaves it partly filled, with O)", "on_the_relaxed_bare_face": "each element's outermost atom lies at a depth of 0.0 Å for O, 1.0 Å for Sr and 1.1 Å for Ti", "note": "The lattice lengths are the unstrained crystal's, and the bare levels the strained film's.", "hse06_gap_eV": 3.34, "r2scan_rvv10_gap_without_spin_orbit_coupling_eV": 2.27, "spin_orbit_coupling_included": true, "bare_ionisation_energy_eV": 7.15, "bare_electron_affinity_eV": 3.82}, "fit": "2 cells of SrTiO₃(110) on 1 of YScO₃(100), with [1-10] along [001], in 42.7 Å² and 140 atoms; the film is strained by +1.1% and −1.8% in the plane and +0.4% along its normal", "values": {"valence_offset_eV": 0.27, "conduction_offset_eV": -2.7, "work_of_separation_J_per_m2": 2.89, "shortest_distance_across_A": 1.97, "interface_dipole_eV": 0.33, "alignment": "straddling (type I), with the lower conduction edge in SrTiO₃ and the higher valence edge in SrTiO₃"}, "standard_errors": {}, "definitions": {"valence_offset_eV": "The film's valence edge less the substrate's.", "conduction_offset_eV": "The film's conduction edge less the substrate's.", "work_of_separation_J_per_m2": "The energy to part the interface into two relaxed slabs, with the film still strained.", "shortest_distance_across_A": "The shortest distance between an atom of the substrate and one of the film.", "interface_dipole_eV": "How far joining raises the film's levels against the substrate's, from where a common vacuum level puts them."}, "search": ["the learned potential PET-MAD, with D3's dispersion, relaxed 32 placings, and has a work of separation of 3.05 J/m² for this one", "YScO₃ ends, before relaxing and in one cell of its face, in O₂, YO at 0.8 Å, Sc₂ at 1.1 Å, YO at 1.4 Å", "SrTiO₃ ends, before relaxing and in one cell of its face, in O, SrTiO at 1.4 Å, O₂ at 2.8 Å (the cut goes through a plane of O₂, and leaves it partly filled, with O)"], "other_endings": [], "bonding": "shortest distance across 1.97 Å (Ti–O, the film's atom first); contacts within 1.17 times their covalent radii and 0.7 Å of both atoms' shortest: Ti–O 4.7 per nm² at 1.97–1.98 Å, O–Sc 4.7 per nm² at 2.06–2.07 Å, O–Y 7.0 per nm² at 2.36–2.49 Å, Sr–O 2.3 per nm² at 2.62 Å", "structure": {"cell_A": [[5.417, 0.0, 0.0], [0.0, 7.888, 0.0], [0.0, 0.0, 51.84]], "symbols": "O O Y O Sc Sc O Y O O O O Y O Sc Sc O Y O O O O Y O Sc Sc O Y O O O O Y O Sc Sc O Y O O O O Y O Sc Sc O Y O O O O Y O Sc Sc O Y O O O O Y O Sc Sc O Y O O O Sr Ti O O O Sr Ti O O O Sr Ti O O O Sr Ti O O O Sr Ti O O O Sr Ti O O O Sr Ti O O O Sr Ti O O O Sr Ti O O O Sr Ti O O O Sr Ti O O O Sr Ti O O O Sr Ti O O O Sr Ti O O", "substrate_atoms": 70, "positions_from_the_learned_potential_A": [[3.43, 3.81, 6.75], [3.43, 0.14, 6.75], [2.8, 5.92, 7.43], [0.57, 1.97, 7.2], [5.25, 0.12, 7.61], [5.25, 3.83, 7.61], [4.91, 5.92, 7.76], [2.65, 1.98, 7.76], [1.57, 4.49, 8.71], [1.57, 7.35, 8.71], [4.4, 3.44, 9.36], [4.4, 0.51, 9.36], [0.15, 5.92, 10.03], [1.99, 1.97, 10.03], [2.67, 0.02, 10.39], [2.67, 3.92, 10.4], [3.39, 5.92, 10.64], [5.3, 1.97, 10.79], [1.04, 4.48, 11.54], [1.05, 7.35, 11.54], [3.73, 3.41, 12.15], [3.73, 0.53, 12.15], [2.61, 5.92, 12.89], [0.7, 1.97, 12.93], [0.0, 0.0, 13.25], [0.0, 3.94, 13.25], [4.71, 5.92, 13.58], [2.81, 1.97, 13.62], [1.68, 4.48, 14.35], [1.68, 7.36, 14.35], [4.39, 3.41, 15.01], [4.39, 0.53, 15.01], [0.1, 5.92, 15.75], [2.01, 1.97, 15.78], [2.71, 0.0, 16.11], [2.71, 3.94, 16.11], [3.41, 5.92, 16.44], [5.31, 1.97, 16.47], [1.03, 4.48, 17.21], [1.03, 7.36, 17.21], [3.73, 3.41, 17.87], [3.73, 0.53, 17.87], [2.61, 5.92, 18.6], [0.7, 1.97, 18.64], [0.0, 0.0, 18.97], [0.0, 3.94, 18.97], [4.71, 5.92, 19.29], [2.81, 1.97, 19.33], [1.68, 4.48, 20.07], [1.68, 7.36, 20.07], [4.39, 3.41, 20.7], [4.39, 0.54, 20.7], [0.12, 5.92, 21.47], [2.01, 1.98, 21.5], [2.72, 7.88, 21.81], [2.72, 3.95, 21.81], [3.41, 5.92, 22.16], [5.31, 1.97, 22.18], [1.07, 4.49, 22.93], [1.06, 7.36, 22.92], [3.77, 3.39, 23.51], [3.77, 0.56, 23.5], [2.62, 5.91, 24.35], [0.66, 1.98, 24.4], [5.4, 7.85, 24.63], [5.41, 3.99, 24.63], [4.75, 5.92, 24.87], [2.81, 1.97, 24.98], [1.7, 4.33, 25.79], [1.69, 7.53, 25.79], [4.37, 0.01, 45.09], [0.08, 5.93, 44.01], [2.98, 0.01, 44.04], [2.59, 5.92, 44.15], [1.2, 0.01, 42.79], [3.91, 0.01, 42.49], [2.77, 5.92, 41.23], [0.09, 0.01, 41.29], [0.03, 5.93, 41.27], [4.1, 0.01, 39.89], [1.39, 0.01, 39.89], [0.04, 5.92, 38.5], [2.75, 0.01, 38.5], [2.75, 5.92, 38.5], [1.39, 0.01, 37.12], [4.1, 0.01, 37.12], [2.75, 5.92, 35.73], [0.04, 0.01, 35.73], [0.04, 5.92, 35.73], [4.1, 0.01, 34.35], [1.39, 0.01, 34.35], [0.04, 5.92, 32.96], [2.75, 0.01, 32.96], [2.75, 5.92, 32.96], [1.44, 7.85, 31.52], [4.16, 0.04, 31.64], [2.73, 5.9, 30.19], [0.02, 7.84, 30.2], [5.35, 5.94, 30.18], [3.98, 0.17, 28.93], [1.29, 7.8, 28.69], [0.1, 5.89, 27.37], [2.78, 7.8, 27.41], [3.01, 5.94, 27.55], [4.21, 0.41, 26.26], [4.37, 3.95, 45.09], [0.08, 1.98, 44.01], [2.98, 3.96, 44.04], [2.59, 1.98, 44.15], [1.2, 3.95, 42.79], [3.91, 3.95, 42.49], [2.77, 1.98, 41.23], [0.09, 3.95, 41.29], [0.03, 1.98, 41.27], [4.1, 3.95, 39.89], [1.39, 3.95, 39.89], [0.04, 1.98, 38.5], [2.75, 3.95, 38.5], [2.75, 1.98, 38.5], [1.39, 3.95, 37.12], [4.1, 3.95, 37.12], [2.75, 1.98, 35.73], [0.04, 3.95, 35.73], [0.04, 1.98, 35.73], [4.1, 3.95, 34.35], [1.39, 3.95, 34.35], [0.04, 1.98, 32.96], [2.75, 3.95, 32.96], [2.75, 1.98, 32.96], [1.44, 4.01, 31.53], [4.15, 3.94, 31.63], [2.74, 1.96, 30.26], [0.03, 3.92, 30.2], [0.14, 2.0, 30.24], [3.97, 3.8, 28.93], [1.28, 4.07, 28.7], [0.0, 1.96, 27.67], [2.78, 3.93, 27.41], [2.4, 2.01, 27.31], [4.23, 3.56, 26.26]], "relaxed_positions_A": [[3.43, 3.81, 6.75], [3.43, 0.14, 6.75], [2.8, 5.92, 7.43], [0.57, 1.97, 7.2], [5.25, 0.12, 7.61], [5.25, 3.83, 7.61], [4.91, 5.92, 7.76], [2.65, 1.98, 7.76], [1.57, 4.49, 8.71], [1.57, 7.35, 8.71], [4.4, 3.44, 9.36], [4.4, 0.51, 9.36], [0.15, 5.92, 10.03], [1.99, 1.97, 10.03], [2.67, 0.02, 10.39], [2.67, 3.92, 10.4], [3.39, 5.92, 10.64], [5.3, 1.97, 10.79], [1.04, 4.48, 11.54], [1.05, 7.35, 11.54], [3.73, 3.41, 12.15], [3.73, 0.53, 12.15], [2.61, 5.92, 12.89], [0.7, 1.97, 12.93], [0.0, 0.0, 13.25], [0.0, 3.94, 13.25], [4.71, 5.92, 13.58], [2.81, 1.97, 13.62], [1.68, 4.48, 14.35], [1.68, 7.36, 14.35], [4.39, 3.41, 15.01], [4.39, 0.53, 15.01], [0.1, 5.92, 15.75], [2.01, 1.97, 15.78], [2.71, 0.0, 16.11], [2.71, 3.94, 16.11], [3.41, 5.92, 16.44], [5.31, 1.97, 16.47], [1.03, 4.48, 17.21], [1.03, 7.36, 17.21], [3.73, 3.41, 17.87], [3.73, 0.53, 17.87], [2.61, 5.92, 18.6], [0.7, 1.97, 18.64], [0.0, 0.0, 18.97], [0.0, 3.94, 18.97], [4.71, 5.92, 19.29], [2.81, 1.97, 19.33], [1.68, 4.48, 20.07], [1.68, 7.36, 20.07], [4.4, 3.41, 20.71], [4.39, 0.53, 20.71], [0.11, 5.92, 21.47], [2.01, 1.97, 21.5], [2.72, 7.88, 21.81], [2.72, 3.95, 21.81], [3.41, 5.92, 22.16], [5.31, 1.97, 22.19], [1.07, 4.49, 22.93], [1.06, 7.36, 22.93], [3.76, 3.39, 23.52], [3.76, 0.55, 23.52], [2.62, 5.92, 24.35], [0.66, 1.98, 24.41], [5.4, 7.85, 24.64], [5.41, 3.98, 24.63], [4.76, 5.92, 24.87], [2.8, 1.97, 24.99], [1.71, 4.33, 25.8], [1.7, 7.53, 25.8], [4.37, 0.01, 45.09], [0.07, 5.92, 44.02], [2.98, 0.01, 44.05], [2.59, 5.92, 44.16], [1.2, 0.01, 42.8], [3.91, 0.01, 42.5], [2.76, 5.92, 41.24], [0.09, 0.0, 41.29], [0.03, 5.92, 41.28], [4.1, 0.01, 39.9], [1.39, 0.01, 39.9], [0.04, 5.92, 38.51], [2.74, 0.01, 38.51], [2.74, 5.92, 38.51], [1.39, 0.01, 37.13], [4.1, 0.01, 37.13], [2.74, 5.92, 35.74], [0.04, 0.01, 35.74], [0.04, 5.92, 35.74], [4.1, 0.01, 34.35], [1.39, 0.01, 34.35], [0.04, 5.92, 32.97], [2.74, 0.01, 32.97], [2.74, 5.92, 32.97], [1.44, 7.85, 31.53], [4.16, 0.04, 31.65], [2.73, 5.9, 30.2], [0.02, 7.84, 30.2], [5.35, 5.93, 30.19], [3.99, 0.17, 28.94], [1.29, 7.8, 28.7], [0.09, 5.9, 27.38], [2.78, 7.8, 27.42], [3.0, 5.93, 27.56], [4.21, 0.4, 26.27], [4.37, 3.95, 45.09], [0.07, 1.98, 44.02], [2.98, 3.96, 44.05], [2.59, 1.98, 44.16], [1.2, 3.95, 42.8], [3.91, 3.95, 42.5], [2.76, 1.98, 41.24], [0.09, 3.95, 41.29], [0.03, 1.98, 41.28], [4.1, 3.95, 39.9], [1.39, 3.95, 39.9], [0.04, 1.98, 38.51], [2.74, 3.95, 38.51], [2.74, 1.98, 38.51], [1.39, 3.95, 37.13], [4.1, 3.95, 37.13], [2.74, 1.98, 35.74], [0.04, 3.95, 35.74], [0.04, 1.98, 35.74], [4.1, 3.95, 34.35], [1.39, 3.95, 34.35], [0.04, 1.98, 32.97], [2.74, 3.95, 32.97], [2.74, 1.98, 32.97], [1.43, 4.0, 31.54], [4.15, 3.94, 31.64], [2.73, 1.96, 30.26], [0.02, 3.92, 30.21], [0.14, 1.99, 30.25], [3.97, 3.81, 28.94], [1.28, 4.06, 28.72], [0.01, 1.96, 27.68], [2.77, 3.94, 27.42], [2.41, 2.01, 27.32], [4.23, 3.56, 26.27]], "largest_force_eV_per_A": 0.027}, "notes_on_the_results": {"warnings": ["SrTiO₃'s bare levels, and so the dipole, are those of its partly filled plane, and may be far from a real surface's. So may the line-up, where the crystals hardly bond."]}, "run_times": ["structure search with the learned potential PET-MAD and D3 (140 atoms): 356 s on 16 vCPUs (AMD EPYC).", "r²SCAN+rVV10 potentials and edges of a bulk crystal in our DFT code, 2 runs (5 to 20 atoms): 4 to 13 s each on 16 vCPUs (AMD EPYC).", "HSE06 band edges of a bulk crystal in our DFT code (20 atoms): 14 s on 60 vCPUs (AMD EPYC).", "HSE06 band edges of a bulk crystal in our DFT code (5 atoms): 5 s on 16 vCPUs (Intel Xeon).", "r²SCAN+rVV10 relaxation of a slab in our DFT code, 3 runs (70 to 140 atoms): 46 to 325 s each on 16 vCPUs (AMD EPYC, Intel Xeon).", "r²SCAN+rVV10 single point of a slab in our DFT code, 3 runs (70 to 140 atoms): 33 to 281 s each on 16 vCPUs (AMD EPYC, Intel Xeon)."]}